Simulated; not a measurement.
{"material": "perovskite SrTiO₃ with 5 Zr for Ti in 8 formula units, with its cations in a quasi-random order, stress-free", "wanted": "its energy against competing phases", "series": ["perovskite SrTiO₃ with n times 1 Zr for Ti, with its cations in a quasi-random order, stress-free: the share changes", "perovskite SrTiO₃ with 5 M for Ti in 8 formula units, with its cations in a quasi-random order, stress-free: M changes", "perovskite ATiO₃ with 5 Zr for Ti in 8 formula units, with its cations in a quasi-random order, stress-free: A changes"], "method": "Plane-wave PAW DFT in VASP 6.6.1 (a patched build, r10 and r13), at 0 K and without spin, in a neutral periodic cell, Sr₈Ti₃Zr₅O₂₄. It has a cutoff of 600 eV, mostly the GW potentials, a correction for Pulay stress, and 8 k-points, moved a quarter of a step off Γ. Its cations' order is the one in that cell whose pair correlations are nearest to a random alloy's. The learned potential PET-MAD searched for distortions from 34 shaken starts, and PBEsol relaxed its lowest 2 minima and went on from the lowest. As the cell repeats, its remaining Ti atoms form endless sheets of sites under 4 Å apart. Each functional relaxed the atoms and the lattice itself, and went on downhill wherever a vibration at Γ was unstable, alone or with a strain, whose stiffness was taken from the learned potential. So only distortions with this cell's period were tried. Each other phase has its own search and relaxations, in a cell and on a k-mesh of its own. HSE06's energies are for the r²SCAN+rVV10 structures, as PBEsol's on a fine k-mesh plus the hybrid's change from it on a coarse one.", "definitions": "A formula unit is that of the undoped host, SrTiO₃, with its share of any added or missing atoms. Energies have no zero-point or thermal part, and no surfaces. A cell's framework is the bonds of the cations on Ti's sites, up to 1.3 times each one's mean length. The cell counts as its phase while it keeps most of the ideal framework's bonds, gains few others, and keeps roughly its shape, so it may be tilted, distorted, or rebuilt around a dopant. Coordinations are Hoppe's effective ones. Other compounds of these elements, which weren't tried, may lie lower.", "known_errors": ["These energies have no check against measurements for such oxides.", "In four cases, finer k-meshes moved these energies by up to 1.5 meV per formula unit (6% of that difference), and HSE06's by up to 4 meV (1% of that one).", "A doped cell is one arrangement, and not an average over them. So the arrangement, and the cell's shape, can decide the sign of a change, and of a trend with the share.", "The learned potential slightly favours polar forms. Of the first 135 cells that were searched again from another seed, two ended lower, by 1 and 4 meV per formula unit. "], "a_formula_unit_could_split_into": {"perovskite SrTiO₃": 0.375, "perovskite SrZrO₃": 0.625}, "its energy over the compounds into which it could split, in meV per formula unit": {"r²SCAN+rVV10": 73.6, "PBEsol": 68.4, "LDA": 78.1, "HSE06": 70.8, "methods_agree_on_the_sign": "yes"}, "each_phase_in_r²SCAN+rVV10": {"perovskite": {"space_group": "P1", "a_b_c_A": [4.033, 4.025, 4.032], "volume_per_formula_unit_A3": 65.44, "mean_bond_A_and_coordination": {"Sr": [2.71, 9.1], "Ti": [1.952, 5.5], "Zr": [2.083, 6.0]}, "framework's_bonds": {"ideal": 48, "lost": 0, "new": 0}, "largest_shift_from_an_ideal_site_A": 0.54, "HSE06_gap_eV": 4.27}, "perovskite SrTiO₃": {"space_group": "Cc", "a_b_c_A": [3.899, 3.899, 3.894], "volume_per_formula_unit_A3": 59.2, "mean_bond_A_and_coordination": {"Sr": [2.743, 11.7], "Ti": [1.949, 5.9]}, "framework's_bonds": {"ideal": 24, "lost": 0, "new": 0}, "largest_shift_from_an_ideal_site_A": 0.13, "HSE06_gap_eV": 3.49}, "perovskite SrZrO₃": {"space_group": "Pnma", "a_b_c_A": [4.103, 4.103, 4.095], "volume_per_formula_unit_A3": 68.93, "mean_bond_A_and_coordination": {"Sr": [2.671, 7.8], "Zr": [2.097, 6.0]}, "framework's_bonds": {"ideal": 24, "lost": 0, "new": 0}, "largest_shift_from_an_ideal_site_A": 0.45, "HSE06_gap_eV": 5.35}}, "run_times": ["a search with the learned potential PET-MAD, 3 runs (20 to 40 atoms): 70 to 352 s each on 16 vCPUs (AMD EPYC).", "PBEsol relaxation in VASP, 3 runs (40 atoms): 219 to 576 s each on 32 vCPUs (AMD EPYC).", "PBEsol forces on displaced atoms in VASP, 26 runs (40 atoms): 1,346 to 4,519 s each on 32 vCPUs (AMD EPYC, Intel Xeon).", "r²SCAN+rVV10 relaxation in VASP, 2 runs (40 atoms): 1,240 to 1,307 s each on 32 vCPUs (AMD EPYC, Intel Xeon).", "PBEsol permittivity and Born charges by perturbation theory in VASP, 2 runs (40 atoms): 1,714 to 1,741 s each on 32 vCPUs (AMD EPYC).", "r²SCAN+rVV10 forces on displaced atoms in VASP, 10 runs (40 atoms): 752 to 1,843 s each on 32 vCPUs (AMD EPYC, Intel Xeon).", "LDA relaxation in VASP (40 atoms): 332 s on 32 vCPUs (Intel Xeon).", "LDA forces on displaced atoms in VASP, 7 runs (40 atoms): 155 to 1,177 s each on 32 vCPUs (AMD EPYC, Intel Xeon).", "r²SCAN+rVV10 relaxation under constant forces in VASP, 3 runs (40 atoms): 1,360 to 1,759 s each on 32 vCPUs (AMD EPYC, Intel Xeon).", "r²SCAN+rVV10 levels on a fine mesh in VASP (40 atoms): 600 s on 32 vCPUs (Intel Xeon).", "PBEsol relaxation under constant forces in VASP, 2 runs (40 atoms): 443 to 760 s each on 32 vCPUs (AMD EPYC, Intel Xeon).", "PBEsol levels on a fine mesh in VASP, 2 runs (40 atoms): 565 to 875 s each on 32 vCPUs (AMD EPYC).", "LDA permittivity and Born charges by perturbation theory in VASP (40 atoms): 1,776 s on 32 vCPUs (AMD EPYC).", "LDA relaxation under constant forces in VASP, 2 runs (40 atoms): 399 to 400 s each on 32 vCPUs (AMD EPYC).", "LDA levels on a fine mesh in VASP (40 atoms): 379 s on 32 vCPUs (Intel Xeon).", "HSE06 single point in VASP, 3 runs (20 to 40 atoms): 371 to 1,096 s each on 32 vCPUs (AMD EPYC).", "dielectric-dependent hybrid single point in VASP (40 atoms): 1,194 s on 32 vCPUs (AMD EPYC).", "PBEsol relaxation in VASP, 4 runs (20 atoms): 110 to 316 s each on 16 vCPUs (AMD EPYC).", "PBEsol forces on displaced atoms in VASP, 4 runs (20 atoms): 511 to 1,289 s each on 16 vCPUs (AMD EPYC, Intel Xeon).", "r²SCAN+rVV10 relaxation in VASP, 3 runs (20 atoms): 293 to 1,237 s each on 16 vCPUs (AMD EPYC).", "PBEsol permittivity and Born charges by perturbation theory in VASP, 2 runs (20 atoms): 721 to 1,308 s each on 16 vCPUs (AMD EPYC).", "r²SCAN+rVV10 forces on displaced atoms in VASP, 5 runs (20 atoms): 593 to 840 s each on 16 vCPUs (AMD EPYC, Intel Xeon).", "LDA relaxation in VASP, 2 runs (20 atoms): 265 to 856 s each on 16 vCPUs (AMD EPYC).", "LDA forces on displaced atoms in VASP, 4 runs (20 atoms): 135 to 689 s each on 16 vCPUs (AMD EPYC).", "PBEsol levels on a fine mesh in VASP, 2 runs (20 atoms): 176 to 223 s each on 16 vCPUs (AMD EPYC)."]}